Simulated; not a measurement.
{"property": "local vibrational modes of a defect", "host": "Hf₀.₅Zr₀.₅O₂ in hafnia's polar orthorhombic form, with Hf and Zr in alternate (001) planes", "formula": "HfZrO4", "defect": "Ta on a site of Hf paired with an interstitial H", "symbol": "Ta_Hf–H_i", "charge": "0", "space_group_of_the_host": "Pc", "series": ["Local modes of an interstitial H paired with another defect, in Hf₀.₅Zr₀.₅O₂ in hafnia's polar orthorhombic form, with Hf and Zr in alternate (001) planes", "Local modes of Ta_Hf–H_i in Hf₀.₅Zr₀.₅O₂ in hafnia's polar orthorhombic form, with Hf and Zr in alternate (001) planes, by charge", "Local modes of Ta_Hf–H_i(0) across hosts"], "method": "Every value is calculated by DFT, and not measured, in the plane-wave PAW program VASP 6.6.1, and is in the meta-GGA r²SCAN unless it's under another method's name. The cell has 96 sites, on the lattice of r²SCAN in our DFT code, with one mean-value k-point, a cutoff of 500 eV and the PAW files H_GW, Hf_sv_GW, O_GW_new, Ta_sv_GW and Zr_sv_GW. Each run began with a rough one in PBEsol. The form and spin that it starts from were the lowest at this charge in HSE06, in a search of many sites, shapes and spins in our DFT code, on an earlier build, in which this charge is stable for some Fermi levels. That leaves out states whose carrier spreads into the host's bands. Such a search misses a lower form in about 4% of cases. r²SCAN relaxed that start, and moved the light atom (H#1) by ±0.02 Å along three axes. The other force constants began as the perfect supercell's in r²SCAN, with guessed springs for new bonds. Those that a local mode needs were then calculated, by further moves along it, until at least 95% of it lay along calculated moves. That analysis is by our own code. To compare methods, the screened hybrid HSE06 and the GGAs PBEsol and RPBE were each set to relax the defect in that cell, and to move it there along the highest of those modes, up to three (only the highest of a degenerate set), allowing for a small change in their shape. All keep that one lattice. Each method's own would change its values. There is no dispersion term, spin–orbit coupling, temperature or zero-point expansion of the lattice.", "lab_check": "For modes of H, r²SCAN passed a check against 43 measured lines, mostly stretches, in Si, Ge, III–V and II–VI compounds and oxides. Taking the anharmonic fundamental where one is given, it was 3.3% off on average and 12% at worst, and its changes between defects in one host were 15% off, with the right sign in all 61 that were over 3%. Ten of those stretches have only a harmonic value, which was 5% too high on average. With the same anharmonic shifts, HSE06 was about 4% off (mostly too high), PBEsol 6% (mostly too low) and RPBE 3%. Over both H and heavier atoms, 45 isotope shifts were 4.6% off. Most of the measured lines were read in abstracts, reviews and tables, and no mode in a gap of the host's bands was among them.", "known_error": "In 95 defects in oxides, nitrides and other crystals with wide gaps, a cell of about twice this size changed local modes by 0.5% on average and 2.6% at most, but for one that relaxed otherwise. A 2×2×2 k-mesh changed those of about 120 defects by 0.2% on average and 3% at most. Harder PAW files at 950 eV changed 115 defects' modes by 0.5% on average and 7% at most. Moving every atom changed three defects' by at most 0.2%. A mode near a band's edge can count as local in one cell and not in another, and one can be missed if it's weakly localised, above all in a gap, or if it lies mostly on a displaced neighbour. Under 1,000 cm⁻¹ HSE06's values, which come from its forces, are now and then rough. ", "definitions": "A local mode here lies outside the perfect crystal's phonon bands (over 1% above their top, or in a gap and 2.5% clear of them), and has at least 30% of its kinetic energy on the light atoms and their neighbours. The defect's other atoms may have modes of their own, which are given apart, and only where they were calculated and lie over 2% above the bands. The point group is that of the atoms within about 3 Å of the defect, to 0.05 Å. Modes that it makes degenerate are given as one, at their mean, since the cell's shape and its k-points can split them, and can lower the point group too. Wavenumbers are harmonic unless they're called anharmonic, and are for each element's commonest isotope. Whether a mode shows in infrared absorption or Raman scattering isn't calculated. A light atom's force constants and own wavenumbers are with every other atom held, along its three principal axes, and aren't lines of a spectrum. Its quartiles are those of the wavenumbers among which its kinetic energy along that axis is shared once all atoms move. Inside the host's bands these are rough, since they rest mostly on the perfect crystal's force constants, and are no sharp lines. A small v is a vacancy.", "structure_in_r²SCAN": {"shape": "One Ta lies on a 7-fold site of Hf, with 1 H at 1.78 Å and 7 O at 1.98 to 2.23 Å. One H lies between the sites, with 1 Ta at 1.78 Å, 5 O at 2.06 to 2.21 Å and 1 Zr at 2.13 Å. Those two atoms are 1.78 Å apart.", "point_group": "C1", "atoms_Å": {"H#1": "0.000 0.000 0.000", "Ta#2": "-0.126 0.191 1.768", "O#3": "0.485 -1.084 -1.682", "O#4": "0.945 1.722 0.732", "Zr#5": "2.040 0.128 -0.599", "O#6": "-1.751 1.169 0.644", "O#7": "1.616 -0.783 1.286", "O#8": "-1.040 -1.490 1.262"}, "largest_force_left_eV/Å": 0.007}, "electrons_in_r²SCAN": {"net_spin_μB": 0, "least_gap_within_one_spin_at_the_k_point_eV": 3.5, "energies_of_other_net_spins_above_it_unrelaxed_eV": {"2 μB": 3.46}}, "top_of_the_host's_phonon_bands_in_r²SCAN": "784 cm⁻¹, from the force constants of a perfect cell of 144 sites. Those lack the long-range field of the longest longitudinal optical waves, which may lie higher, or in a gap. Without that field a gap among the optical bands can also close, and a mode in it then isn't listed.", "local_modes": [{"r²SCAN_wavenumber_cm⁻¹": 1781, "degeneracy": 1, "lies": "127% above the host's phonon bands", "motion": "It mainly stretches Ta#2–H#1.", "shares_of_its_kinetic_energy": {"H#1": 0.99}, "moves_for_a_longest_of_1": {"H#1": "0.02 -0.31 -0.95"}, "changes_of_bonds_with_those_moves": {"H#1–Ta#2": 0.98, "H#1–O#3": -0.96, "H#1–O#4": 0.58, "H#1–Zr#5": -0.27, "H#1–O#6": 0.46, "H#1–O#7": 0.43, "H#1–O#8": 0.34}, "isotopes_in_r²SCAN": [{"change": "D in place of H at H#1", "wavenumber_cm⁻¹": 1268, "shift_cm⁻¹": -513.0, "ratio_of_H's_to_D's": 1.405}], "by_method_cm⁻¹": {"r²SCAN": 1781, "HSE06": 1776, "PBEsol": 1667, "RPBE": 1732}, "methods'_range_as_%_of_their_mean": 6.5}, {"r²SCAN_wavenumber_cm⁻¹": 1268, "degeneracy": 1, "lies": "62% above the host's phonon bands", "shares_of_its_kinetic_energy": {"H#1": 0.94, "O#4": 0.03}, "moves_for_a_longest_of_1": {"H#1": "-0.86 -0.49 0.14"}, "changes_of_bonds_with_those_moves": {"H#1–Ta#2": -0.14, "H#1–O#4": 0.78, "H#1–Zr#5": 0.89, "H#1–O#6": -0.49, "H#1–O#7": 0.39, "H#1–O#8": -0.84}, "isotopes_in_r²SCAN": [{"change": "D in place of H at H#1", "wavenumber_cm⁻¹": 930, "shift_cm⁻¹": -338.2, "ratio_of_H's_to_D's": 1.364}], "by_method_cm⁻¹": {"r²SCAN": 1268, "HSE06": 1279, "PBEsol": 1235, "RPBE": 1254}, "methods'_range_as_%_of_their_mean": 3.5}, {"r²SCAN_wavenumber_cm⁻¹": 1195, "degeneracy": 1, "lies": "52% above the host's phonon bands", "shares_of_its_kinetic_energy": {"H#1": 0.94, "O#7": 0.02}, "moves_for_a_longest_of_1": {"H#1": "-0.51 0.81 -0.27"}, "changes_of_bonds_with_those_moves": {"H#1–Ta#2": 0.15, "H#1–O#3": 0.33, "H#1–O#4": -0.37, "H#1–Zr#5": 0.37, "H#1–O#6": -0.79, "H#1–O#7": 0.86, "H#1–O#8": 0.48}, "isotopes_in_r²SCAN": [{"change": "D in place of H at H#1", "wavenumber_cm⁻¹": 879, "shift_cm⁻¹": -315.7, "ratio_of_H's_to_D's": 1.359}], "by_method_cm⁻¹": {"r²SCAN": 1195, "HSE06": 1199, "PBEsol": 1119, "RPBE": 1146}, "methods'_range_as_%_of_their_mean": 6.9}], "light_atoms_in_r²SCAN": [{"atom": "H#1", "neighbours_Å": {"Ta#2": 1.783, "O#3": 2.059, "O#4": 2.096, "Zr#5": 2.13, "O#6": 2.202, "O#7": 2.209, "O#8": 2.213}, "principal_axes": [{"axis": "-0.02 0.31 0.95", "force_constant_eV/Å²": 11.6, "own_wavenumber_cm⁻¹": 1770, "quartiles_cm⁻¹": [1780, 1780, 1780]}, {"axis": "0.90 0.42 -0.12", "force_constant_eV/Å²": 5.65, "own_wavenumber_cm⁻¹": 1235, "quartiles_cm⁻¹": [1270, 1270, 1270]}, {"axis": "-0.43 0.85 -0.29", "force_constant_eV/Å²": 5.01, "own_wavenumber_cm⁻¹": 1162, "quartiles_cm⁻¹": [1190, 1190, 1190]}], "harmonic_zero_point_energy_saved_by_D_meV": 75}], "bonds_by_method_Å": {"H#1–Ta#2": {"r²SCAN": 1.783, "HSE06": 1.781, "PBEsol": 1.816, "RPBE": 1.798}}, "host_crystal": {"primitive_cell_Å": ["0.0000 5.0511 0.0000", "-0.0077 0.0000 5.0781", "5.2654 0.0000 -0.0080"], "supercell_matrices": {"96 sites": [[0, 0, 2], [1, 2, 0], [-2, 0, 1]]}}, "run_times": ["r²SCAN relaxation, force constants and local modes, in VASP, in the small cell (97 atoms): 1,758 s on 16 vCPUs (AMD EPYC).", "HSE06 relaxation and displacements, in VASP, in the small cell (97 atoms): 6,528 s on 32 vCPUs (AMD EPYC).", "PBEsol relaxation and displacements, in VASP, in the small cell (97 atoms): 1,301 s on 16 vCPUs (AMD EPYC).", "RPBE relaxation and displacements, in VASP, in the small cell (97 atoms): 1,315 s on 16 vCPUs (AMD EPYC).", "r²SCAN single point at another spin, in VASP, in the small cell (97 atoms): 389 s on 16 vCPUs (AMD EPYC)."]}